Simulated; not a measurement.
{"reaction": "IrF6 + SiH(CH3)3 → IrHF5 + SiF(CH3)3", "what": "Exchange of ligands in the gas: F on Ir changes places with H on the Si of SiH(CH3)3.", "about": "One reaction of two uncharged molecules in the gas. The first is a precursor for atomic layer or chemical vapour deposition, a fragment of one or the product of its earlier exchanges, and the other a co-reactant, etchant, by-product or radical that it may meet. Such reactions run where doses overlap, and are only analogues of those on a surface. The reaction was listed by rule, so the same pair may react faster in another way, and its molecules may never have been made. Each is taken as a monomer, though some, such as BH3 and many of Al's, dimerise. Formulas show which atoms are joined, and no multiple bonds.", "method": {"program": "PySCF 2.15.1, in Gaussian basis sets with density fitting. Elements beyond Kr have scalar-relativistic core potentials, and lighter ones no relativity.", "search": "The learned potential OrbMol-v2 searched each molecule's shapes, conformers and spins. It sought the path from random guesses with the bonds half made, and by drawing the free molecules together, and followed each saddle down on both sides. Isomers of one complex are taken to interconvert freely.", "structures": "The lowest few forms of each molecule and the lowest path's saddles were relaxed in ωB97X-D3(BJ), in def2-TZVP with def2-SVP on C and H. So were that path's intermediates, and the reactants' complex and the deepest one where the potential binds them by over 34 kJ/mol, in one whole spin. That functional also gave the harmonic vibrations (by finite differences), the dipoles, the Mayer bond orders and the Hirshfeld charges, whose free atoms are spherical, spin-restricted Hartree–Fock ones.", "energies": "Single points on those structures in def2-TZVPD, with no counterpoise correction. ωB97M-V is the main method, and each molecule has the spin that is lowest in it. Open shells are unrestricted, and so is a singlet saddle, pair's complex or molecule with a partly filled d shell, where ωB97X-D3(BJ) finds that lower. Those states were tested for stability only in that functional, from which the others start. The d⁰ molecules of Cr, Ru and Os were tested too, unless a doubt says otherwise, but are taken as open shells only where all four functionals prefer that by 8 kJ/mol or more, since exact exchange favours it. Other singlet molecules are restricted and untested. r²SCAN has no exact exchange, and usually puts barriers too low. Spin–orbit coupling is left out, but for the levels of free O, OH and halogen atoms, which are from separate first-order PBE0 runs in our DFT code.", "CCSD(T)": "On restricted Hartree–Fock orbitals with a frozen core, in def2-TZVPP, plus MP2's change on going to def2-QZVPP. It isn't extrapolated to a complete basis. Transition metals' outer s and p shells, and the d shells of Ga to Br and In to I, are correlated in these valence bases with no counterpoise correction, which overbinds their saddles and complexes (by up to 26 kJ/mol, or 39%, in a few tests in MP2).", "thermal_terms": "Ideal gases at 1 bar, of rigid rotors with unscaled harmonic vibrations, each in one conformer. The entropy of modes under about 100 cm⁻¹ is damped by Grimme's formula. All the methods share these terms."}, "known_errors": ["Against measurements on small molecules, ωB97M-V missed three of our five marks. Its reaction enthalpies are off by 7 kJ/mol on average (8%) in 27 cases with no transition metal, which passed, and by 20 (24%) in 14 with one, which missed. Its 16 rates of abstraction are off threefold on average, which passed. Its 12 other rates are off twentyfold, and their changes between like cases by 106%, which missed. The worst are its only two of transition metals: Ti(NMe2)4 with NH3 is ten million times too slow, for no known reason, and Fe(CO)4 with H2, which changes spin, 20,000 times too fast. Its 20 activation energies are off by 7 kJ/mol (42%), which missed. In that order CCSD(T), which lacks that Ti case, is off by 6%, 16%, elevenfold, eightfold and 21%. Four more cases have no calculated rate. Nearly all the rates are of silanes and germanes, and none is of Mo, W, Ru, Rh or Ir, nor of an exchange between centres, a silylation, an addition to an oxo or a transfer of O.", "In 47 random cases with a rate, most of them small, a separate search from other random starts gave one over ten times higher in 1 (2%), by 300,000 times, and over ten times lower in 2.", "DFT refines only the potential's lowest saddle for a stage, unless that fails. "], "molecules": {"IrF6": {"spin": "quartet", "reacting_bonds": ["Ir–F 1.83 Å, order 0.96"], "charges_e": ["Ir +0.87"], "dipole_D": 0.0, "symmetry_number": 24}, "SiH(CH3)3": {"spin": "singlet", "reacting_bonds": ["Si–H 1.49 Å, order 0.94"], "charges_e": ["Si +0.36"], "dipole_D": 0.64, "symmetry_number": 3}, "IrHF5": {"spin": "quartet", "reacting_bonds": ["Ir–H 1.59 Å, order 0.88"], "charges_e": ["Ir +0.77"], "dipole_D": 2.1, "symmetry_number": 4}, "SiF(CH3)3": {"spin": "singlet", "reacting_bonds": ["Si–F 1.62 Å, order 1.07"], "charges_e": ["Si +0.45"], "dipole_D": 1.9, "symmetry_number": 3}}, "reaction_enthalpy_at_298_K_kJ_mol": {"ωB97M-V": -172.0, "PW6B95-D3(BJ)": -165.0, "PBE0-D3(BJ)": -160.4, "r²SCAN-D4": -149.8, "CCSD(T)": -175.5, "range": "25.7 kJ/mol, 16% of their mean size", "signs": "agree"}, "of_which_zero_point_kJ_mol": -2.1, "reaction_entropy_at_298_K_J_mol_K": 33.3, "ωB97M-V_reaction_free_energy_at_1_bar_kJ_mol": {"100 °C": -184.1, "200 °C": -186.9, "300 °C": -189.7, "400 °C": -192.4}, "paths": [{"whole_spin": "quartet", "tries": 240, "path": "None was found, which doesn't show that the reaction is slow.", "lowest_complexes_found": [{"what": "an intermediate that of the reacting bonds has only the old Ir–F and the new Si–F", "enthalpy_over_the_free_reactants_at_298_K_kJ_mol": {"ωB97M-V": -110.6, "PW6B95-D3(BJ)": -88.7, "PBE0-D3(BJ)": -73.3, "r²SCAN-D4": -27.5, "range": "83.1 kJ/mol, 111% of their mean size", "signs": "agree"}, "entropy_at_298_K_J_mol_K": -85.4, "parting": ["Ir–F 2.07 Å, order 0.31", "Si–H 4.46 Å, order 0.00"], "forming": ["Ir–H 5.75 Å, order 0.00", "Si–F 1.73 Å, order 0.68"], "charge_on_the_first_reactants_atoms_e": -0.35, "spin_on_them": 2.0}]}], "doubts": ["An open 5d shell has strong spin–orbit coupling, which is left out, and can move these energies by tens of kJ/mol."], "run_times": ["search over shapes, conformers and spins, with the learned potential OrbMol-v2, 4 runs (7 to 14 atoms): 17 to 36 s each on 4 vCPUs (AMD EPYC, Intel Xeon).", "ωB97X-D3(BJ) relaxations and vibrations, and single points in four functionals, in PySCF, 2 runs (7 atoms): 3,245 to 5,098 s each on 16 vCPUs (AMD EPYC).", "ωB97X-D3(BJ) relaxations and vibrations, and single points in four functionals, in PySCF (14 atoms): 213 s on 4 vCPUs (AMD EPYC).", "ωB97X-D3(BJ) relaxations and vibrations, and single points in four functionals, in PySCF (14 atoms): 220 s on 8 vCPUs (Intel Xeon).", "search for a reaction's path, with the learned potential OrbMol-v2, 2 runs (21 atoms): 1,153 to 1,168 s each on 16 vCPUs (AMD EPYC).", "ωB97X-D3(BJ) relaxation of a complex, its vibrations, and single points in four functionals, in PySCF (21 atoms): 4,406 s on 16 vCPUs (AMD EPYC).", "CCSD(T) in a triple-zeta basis, and MP2 in that and a quadruple-zeta one, in PySCF, 2 runs (7 atoms): 3,029 to 3,116 s each on 16 vCPUs (AMD EPYC).", "CCSD(T) in a triple-zeta basis, and MP2 in that and a quadruple-zeta one, in PySCF, 2 runs (14 atoms): 525 to 721 s each on 8 vCPUs (AMD EPYC, Intel Xeon)."]}